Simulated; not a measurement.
{"property": "migration barrier, by several methods", "host": "AlAs", "host_structure": "zinc-blende", "defect": "interstitial K", "charge": 1, "unpaired_electrons": 0, "definition": "The highest point of the lowest path that was found on which the guest can travel without end in at least one direction, counted from the defect's lowest form (a form is a relaxed local minimum), at a fixed charge and spin. As for diffusion in equilibrium, the path needn't pass through that form, though a guest that starts there has to get out of it first. The guest may take a host atom's site while that atom stays beside it (within 3.3 Å for the lowest form, unless the path has a lower one, and about 4.7 Å on the way, or 0.3 Å more in the larger cell). It leaves out the energy to form the defect, and any trapping at others. That path is r²SCAN's, for travel in all three dimensions. Only this charge was tried. It needn't be the stable one at a given Fermi level.", "in_every_method": "The structures are r²SCAN's, in fixed supercells on the host's r²SCAN lattice, and the other methods' values are at those. A method shares the doubts of those that it builds on. There is no zero-point, thermal or spin–orbit term, and the two functionals have no added dispersion term. The values are for supercells with no spin polarisation, and a state with opposite moments on two parts of the defect can be lower. A charged cell has a uniform background, and no correction, which would nearly cancel in a barrier.", "check_against_measurements": "The measured barriers were of guests and vacancies, mostly in silicon, all under 2.1 eV, and none of a halogen. RPA+ and CCSD(T) came no nearer than r²SCAN. The search can miss a lower form or path, which no later method would mend, and a measured barrier can include trapping or be along a harder direction.", "methods": [{"method": "r²SCAN", "program": "dft", "how": "Plane-wave PAW DFT, on the host's r²SCAN lattice, with the supercell fixed and all atoms free. Forms were relaxed from many starts and joined by climbing-image elastic bands, in r²SCAN at 420 eV, in 64 sites with 2×2×2 k-points. The search then went on from its low forms and hops in 216 sites with one mean-value k-point. In all it took 41 relaxations and 15 bands in r²SCAN. r²SCAN's barrier is from single points on the deciding structures, at 520 eV with 2×2×2 k-points. Those runs were made earlier, and aren't among the times below.", "known_error": "It missed 20 measured barriers in covalent semiconductors by 0.11 eV on average (at worst 0.75 too low).", "barrier_eV": 1.23}, {"method": "HSE06", "program": "dft", "how": "r²SCAN's value, plus the change from r²SCAN to HSE06 in self-consistent single points, in 64 sites at 520 eV with 2×2×2 k-points.", "known_error": "It missed 20 measured barriers in covalent semiconductors by 0.14 eV on average (at worst 0.76 too low).", "barrier_eV": 1.17}, {"method": "RPA+ on r²SCAN's orbitals", "program": "dft", "how": "r²SCAN's value, plus the change from r²SCAN to exact exchange with random-phase correlation and a local short-range correction, evaluated once on r²SCAN's orbitals. That is for the whole cell of 64 sites at 500 eV, without the cores' correlation, at the one k-point (½, ½, 0).", "known_error": "It missed 19 measured barriers in covalent semiconductors by 0.11 eV on average (at worst 0.78 too low). Another k-point moved its change by up to 0.24 eV in a test with a small gap, and by 0.03 or less in four others.", "barrier_eV": 1.33, "each_run_with_its_scf": ["15.7 minutes on 32 vCPUs, with 19 GiB", "14.5 minutes on 32 vCPUs, with 19 GiB"]}, {"method": "RPA+ on HSE06's orbitals", "program": "dft", "how": "HSE06's value, plus the change from HSE06 to exact exchange with random-phase correlation and a local short-range correction, evaluated once on HSE06's orbitals. That is for the whole cell of 64 sites at 500 eV, without the cores' correlation, at the one k-point (½, ½, 0).", "known_error": "It missed 20 measured barriers in covalent semiconductors by 0.11 eV on average (at worst 0.77 too low). Other k-points moved its change by up to 0.05 eV in five hops in Si and Ge.", "barrier_eV": 1.3, "each_run_with_its_scf": ["22.9 minutes on 32 vCPUs, with 25 GiB", "21.3 minutes on 32 vCPUs, with 25 GiB"]}, {"method": "CCSD(T) embedded in RPA+", "program": "dft", "how": "The value in RPA+ on HSE06's orbitals, plus the change when coupled cluster with singles, doubles and perturbative triples replaces it for a region around the defect, in the same cell and at the same k-point. It keeps about 8 to 11 virtual natural orbitals for each occupied one, with an MP2 correction for more. The rest of the crystal stays in RPA+.", "known_error": "It missed 20 measured barriers in covalent semiconductors by 0.11 eV on average (at worst 0.73 too low). A larger region or more virtual orbitals moved it by up to 0.03 eV in five simple closed-shell hops.", "why_null": "It wasn't run, since a region of whole shells, with all the nearest neighbours of the atoms that change, would have over about 48 occupied orbitals, the limit that was set for these machines' memory.", "barrier_eV": null}], "structures": {"about": "r²SCAN's places in the smaller cell, in Å, of the atoms near the change, at the minimum and then at the saddle, where like atoms are paired by nearness. The saddle needn't lie beside the minimum, so the arrows needn't show a single hop, and an atom's periodic image may be nearer to the guest than the place that is shown.", "unit_cell_ang": [[5.678, 0.0, 0.0], [0.0, 5.678, 0.0], [0.0, 0.0, 5.678]], "supercell_ang": [[0.0, -11.356, 0.0], [-11.356, 0.0, 0.0], [0.0, 0.0, -11.356]], "atoms": ["K 0.00 0.00 0.00 → -0.65 1.96 0.88", "Al -1.57 1.57 1.57 → -2.40 0.43 2.41", "As 0.00 2.91 0.00 → 0.78 3.63 -0.79", "As -2.94 2.94 2.93 → -2.91 2.79 2.91", "Al -1.43 4.28 -1.43 → -1.38 4.38 -1.54", "Al 1.43 4.28 1.43 → 1.56 4.41 1.35", "Al 1.57 1.57 -1.57 → 1.56 1.48 -1.57", "As -2.91 0.00 0.00 → -2.91 -0.08 0.04", "As 0.00 0.00 2.91 → -0.04 -0.14 2.98", "Al 1.57 -1.57 1.57 → 1.38 -1.46 1.41", "Al -1.57 -1.57 -1.57 → -1.40 -1.45 -1.39", "As 0.00 0.00 -2.91 → 0.00 0.01 -2.80", "As 0.00 -2.91 0.00 → 0.00 -2.88 0.00", "As 2.91 0.00 0.00 → 2.79 0.01 0.01", "Al -4.28 -1.43 1.43 → -4.36 -1.52 1.38", "Al -4.29 1.41 4.29 → -4.36 1.46 4.36", "Al -1.43 -1.43 4.28 → -1.41 -1.56 4.40", "As 0.00 5.68 -2.85 → -0.02 5.80 -2.97", "As 2.94 2.93 -2.94 → 2.98 2.85 -2.99", "As 2.85 5.68 0.00 → 2.98 5.82 -0.01"]}, "run_times": ["r²SCAN single point, in the DFT code, 2 runs (65 atoms): 20 to 21 s each on 16 vCPUs (AMD EPYC).", "HSE06 single point, in the DFT code, 2 runs (65 atoms): 106 to 122 s each on 16 vCPUs (AMD EPYC).", "RPA+ single point on r²SCAN's orbitals, in the DFT code, 2 runs (65 atoms): 871 to 942 s each on 32 vCPUs (AMD EPYC).", "RPA+ single point on HSE06's orbitals, in the DFT code, 2 runs (65 atoms): 1,282 to 1,373 s each on 32 vCPUs (AMD EPYC)."]}